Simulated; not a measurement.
{"material": "P2₁2₁2₁ Rb₂Se₅(001) on Pmc2₁ ScAlN₂(110) [wurtzite (10-10)]", "family": "junctions of semiconductors and insulators", "design": {"substrate": "ScAlN2", "film": "Rb2Se5", "fit": 1}, "method": "Our DFT code. r²SCAN+rVV10 with PAW at 480 eV and a dipole correction, on two stoichiometric slabs that meet at one interface, in vacuum. A metal's slab is about 12 Å thick, and another's about 18 to 22 Å, or less in the densest crystals. The learned potential PET-MAD, with D3, thins the strained film, relaxes each slab's far face, and searches the placings of a few stored endings. It moves a magnetic metal, and some other magnets, only as a whole, and those thin as a usual metal does. For up to three pairs of endings, DFT then relaxes up to 6 Å on each side of the interface, with the rest of the film rigid, and the same atoms of each slab alone. The values are those of the pair with the highest work of separation less the cost of its two cuts, which is the potential's less what the bare slabs gain in DFT. Band edges are the unstrained bulk crystals' in HSE06, plus spin–orbit shifts from r²SCAN in VASP where an element is as heavy as Cu (in a magnet, only with Se, Br, Te or I). They are lined up by the atoms' potentials in each slab's middle, and followed to the interface along any field there. Where a metal's carriers enter r²SCAN's own bands, they are read just behind the relaxed atoms. The crystals were relaxed once beforehand in VASP's r²SCAN+rVV10, and PET-MAD ranked their faces.", "check_against_measurements": {"summary": "The valence offsets were compared with published measurements on 103 pairs, whatever face was measured, and the conduction offsets on 40, many of them derived from measured gaps. They were 0.91 and 0.93 eV off (root mean square). Half of the valence offsets were within 0.38 eV, but 19 missed by over 1 eV, and the worst by 3.9 eV. Sorted afterwards, those with a face that is said to be made neutral by a partly filled plane, or with a warning of a field, did no better than predicting no change, and those with a gap of over 6 eV were about 1.2 eV off. The work and the dipole are unchecked. About a fifth of the library was added after this comparison: most of its magnets, ordered alloys and semimetals, every crystal of over 24 atoms, and those with Pr, Nd or a noble gas.", "properties": {"valence offset": {"bar": "missed, with a mean error in a change of 0.92 eV, against a bar of 0.35 and 1.76 for predicting no change", "least_change_taken_as_resolved": "0.95 eV"}, "conduction offset": {"bar": "missed, with a mean error in a change of 0.70 eV, against a bar of 0.35 and 1.42 for predicting no change", "least_change_taken_as_resolved": "0.95 eV"}}}, "no_result": "The band edges of bulk Rb₂Se₅ couldn't be calculated, so no DFT was run on the interface. The electrons did not reach self-consistency.", "run_times": ["r²SCAN+rVV10 potentials and edges of a bulk crystal in our DFT code, 2 runs (8 to 28 atoms): 4 to 22 s each on 16 vCPUs (AMD EPYC).", "HSE06 band edges of a bulk crystal in our DFT code (8 atoms): 5 s on 16 vCPUs (AMD EPYC).", "HSE06 band edges of a bulk crystal in our DFT code (28 atoms): 33 s on 60 vCPUs (AMD EPYC).", "a step, with no result: 577 s on 16 vCPUs (AMD EPYC).", "structure search with the learned potential PET-MAD and D3 (252 atoms): 620 s on 16 vCPUs (AMD EPYC)."]}